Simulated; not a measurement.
{"formula": "FrNa2NbO4", "space_group": "I-42m", "property": "effective masses", "method": {"name": "r²SCAN without spin–orbit coupling or phonons, as the bare bands' conductivity masses, averaged over each edge's carriers at 300 K", "program": "The DFT code and BoltzTraP2 26.3.1", "known_error": "In our tests against HSE06 with spin–orbit coupling, r²SCAN's mean masses were 8% off for the electrons of 12 semiconductors and 13% off for the holes of nine, which were mostly too light."}, "notes": ["A carrier's mass is the harmonic mean over directions.", "The distance to the next band is the least at one k-point, among the states within 0.1 eV of the edge.", "Spin–orbit coupling on its heavy atoms can change the masses markedly.", "The remaining notes are on the crystal's structure and ground state.", "Nearly all the compounds of Fr from which the hull is built are copies of like elements' compounds, so a missing competing phase is likelier than usual.", "In a wide-gap oxide of Ti, V, Nb, Ta, Mo or W, the gap in r²SCAN is typically 0 to 15% below the measured edge of absorption, by our tests.", "With spin–orbit coupling a gap in r²SCAN is usually too narrow, so it needn't be nearer the real one than the gap without."], "structure": {"cell": {"a": 6.049, "c": 8.089}, "sites": [["Fr", "2a", 0, 0, 0], ["Na", "4d", 0, 0.5, 0.25], ["Nb", "2b", 0, 0, 0.5], ["O", "8i", 0.1747, 0.1747, 0.3636]], "relaxed_in": "r²SCAN", "starting_structure": "a guess, made by putting other elements into another crystal's structure, with its cell estimated from like compounds, by learned potentials and a fit to DFT's volumes"}, "values": {"electron_mass_mₑ": 0.56, "electron_masses_by_direction_mₑ": {"in the ab plane": 0.54, "along c": 0.62}, "electron_density_of_states_mass_mₑ": 0.56, "effective_density_of_conduction_states_at_300_K_per_cm3": 1.1e+19, "conduction_bottom_at": "Γ", "distance_to_the_next_conduction_band_eV": 1.71, "hole_mass_mₑ": 2.6, "hole_masses_by_direction_mₑ": {"in the ab plane": 2.4, "along c": 3.2}, "hole_density_of_states_mass_mₑ": 7.5, "effective_density_of_valence_states_at_300_K_per_cm3": 5.2e+20, "valence_top_at": "Γ", "distance_to_the_next_valence_band_eV": 0.0}, "ground_state": {"method": "r²SCAN", "program": "dft", "energy_above_hull_meV_per_atom": 58, "magnetic_order": "none"}, "notes_on_the_results": {"notes": ["Two bands meet at the valence top, to within 5 meV."]}, "run_times": {"this_property": ["r²SCAN single point with band energies (8 atoms, 75 k-points, bands at 40 k-points): 13 s on 4 vCPUs (Intel Xeon).", "r²SCAN single point with band energies, 4 runs (8 atoms, 75 k-points): from 7 s (bands at 249 k-points) to 24 s (bands at 320 k-points) on 16 vCPUs, summing to 58 s.", "BoltzTraP2, band interpolation and Boltzmann transport (8 atoms, 4 bands, 467 irreducible k-points): 5 s on 4 vCPUs (AMD EPYC).", "Together these used 17 vCPU-minutes."]}}